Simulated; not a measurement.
{"formula": "Fr3TcO3", "space_group": "P2_1/m", "property": "magnetic ground state among collinear orders", "method": {"name": "r²SCAN+rVV10", "program": "dft", "known_error": "On insulators without a U in our tests, it told rightly whether a magnet has a net moment or is an antiferromagnet in 124 of 135, missed measured ordered moments by 0.4 μB on average, and gave an order to 9 of 22 that really have none."}, "notes": ["The moments are spins alone, and a site's is that within a sphere whose radius is about 0.4 of its atom's shortest bond. That holds only a third to three quarters of a 4d or 5d ion's spin.", "A label such as O1 counts that element's sites, in the structure's order.", "The values with spin–orbit coupling rest on a further run, with no atom moved and the spins started along c. All the others leave it out.", "Nearly all the compounds of Fr from which the hull is built are copies of like elements' compounds, so a missing competing phase is likelier than usual.", "Without a U, the gap in r²SCAN+rVV10 of a compound with moments on an open d shell can be several times too narrow."], "caution": "Some of these results are doubtful; see the notes after them.", "values": {"magnetic_order": "antiferromagnetic", "kind_of_order_is_decided_in_this_method": true, "net_moment_μB_per_formula_unit": 0.0, "site_moments_μB": {"Tc": [0.88, -0.88], "O1": [0.11, -0.11], "O2": [0.1, -0.1], "O3": [0.11, -0.11]}, "with_spin_orbit": {"sizes_of_spin_moments_μB": {"Tc": 0.88}}, "without_it_on_the_same_k_points": {"sizes_of_spin_moments_μB": {"Tc": 0.88}}, "list_of_orders": [{"order": "the ground state's order (spins opposed in all of the Tc–Tc pairs at 5.88 Å, none at 6.01 Å and all at 6.16 Å)", "energy_meV_per_magnetic_atom": -0.6}, {"order": "spins opposed in all of the Tc–Tc pairs at 5.88 Å, none at 6.01 Å and none at 6.16 Å", "energy_meV_per_magnetic_atom": -0.5}, {"order": "spins opposed in all of the Tc–Tc pairs at 5.88 Å, all at 6.01 Å and all at 6.16 Å", "energy_meV_per_magnetic_atom": -0.3}, {"order": "spins opposed in all of the Tc–Tc pairs at 5.88 Å, all at 6.01 Å and none at 6.16 Å", "energy_meV_per_magnetic_atom": -0.3}, {"order": "parallel spins", "energy_meV_per_magnetic_atom": 0}]}, "structure": {"cell": {"a": 7.822, "b": 6.235, "c": 8.109, "beta": 101.48}, "sites": [["Fr", "2e", 0.0984, 0.25, 0.3003], ["Fr", "2e", 0.6291, 0.25, 0.414], ["Fr", "2e", 0.6828, 0.25, 0.9233], ["Tc", "2e", 0.1973, 0.25, 0.7819], ["O", "2e", 0.2863, 0.25, 1.0076], ["O", "2e", 0.3534, 0.25, 0.6398], ["O", "2e", 0.9627, 0.25, 0.6937]], "relaxed_in": "r²SCAN+rVV10", "starting_structure": "a guess, made by putting other elements into another crystal's structure, with its cell estimated from like compounds, by learned potentials and a fit to DFT's volumes"}, "ground_state": {"method": "r²SCAN+rVV10", "program": "dft", "energy_above_hull_meV_per_atom": 0}, "notes_on_the_results": {"notes": ["By their coarse meshes of k-points, the list's energies can be several meV off.", "The lowest orders that were compared lie within 1 meV per magnetic atom of each other, so in this method the crystal would order only below about 10 K, if at all, unless other pairs of spins couple more strongly.", "Spins are opposed in all of the Tc–Tc pairs at 5.88 Å and in none at 6.01 Å. The spins form alternating (101) layers, 5.0 Å apart.", "This is the lowest state found from ten collinear starts. The list's distances and energies, per Tc, are from rougher runs with fewer k-points, on the structure relaxed from parallel spins. With the full k-points, and relaxed only where that promised a gain, this state lies 0.6 meV per Tc below parallel spins. Relaxing this order promised next to no gain, so its structure is the one to which the parallel start relaxed. The list leaves out further states, from −0.2 up."]}}